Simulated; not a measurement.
{"formula": "Pd6Si5", "space_group": "P2_1/m", "property": "Bader charges", "method": {"name": "r²SCAN, with Bader's analysis of the density", "program": "our DFT code", "known_error": "In our tests on over 100 crystals, our DFT code's and VASP's mean charges of an element differed by 0.01 e in the median, and by about 0.3 e at most, in perchlorates, where our DFT code's match a calculation with all the electrons."}, "notes": ["Sites are numbered by element in the order of the structure's list, and are given only where an element's atoms differ by 0.05 e or more.", "A Bader charge is not an oxidation state: in a salt it's usually smaller, and in an alloy it also counts how the atoms share the space.", "Our own script averages the atoms' charges, and gives any maximum of the density on a bond between two like atoms of a non-metal or metalloid to those atoms.", "Electrons between the atoms, as in an electride, count as an atom's unless the density has a maximum there."], "structure": {"cell": {"a": 6.273, "b": 3.379, "c": 15.561, "beta": 93.54}, "sites": [["Pd", "2e", 0.0157, 0.25, 0.0726], ["Pd", "2e", 0.3549, 0.25, 0.948], ["Pd", "2e", 0.5117, 0.25, 0.7802], ["Pd", "2e", 0.6909, 0.25, 0.4967], ["Pd", "2e", 0.7839, 0.25, 0.3211], ["Pd", "2e", 0.8384, 0.25, 0.6708], ["Si", "2e", 0.0569, 0.25, 0.4373], ["Si", "2e", 0.1747, 0.25, 0.2169], ["Si", "2e", 0.4497, 0.25, 0.62], ["Si", "2e", 0.7221, 0.25, 0.9275], ["Si", "2e", 0.735, 0.25, 0.1662]], "relaxed_in": "r²SCAN", "starting_structure": "a guess, made by putting other elements into another crystal's structure, and relaxing or resizing it with learned potentials"}, "values": {"mean_charges_e": {"Pd": -0.62, "Si": 0.74}, "charges_of_unlike_sites_e": {"Pd1": -0.93, "Pd2": -0.53, "Pd3": -0.53, "Pd4": -0.55, "Pd5": -0.57, "Pd6": -0.61, "Si1": 0.65, "Si2": 0.69, "Si3": 0.68, "Si4": 0.89, "Si5": 0.8}, "mean_basin_volumes_Å3": {"Pd": 17.1, "Si": 12.3}}, "ground_state": {"method": "r²SCAN", "program": "our DFT code", "energy_above_hull_meV_per_atom": 26, "magnetic_order": "none"}, "run_times": {"this_property": ["Our DFT code, r²SCAN single point with Bader charges (22 atoms, 280 k-points): 47 s on 16 vCPUs (AMD EPYC)."]}}